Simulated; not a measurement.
{"title": "Ordered monolayers of R–PO(OH)₂ (R = octadecyl) on bare Ni(111)", "method": "Plane-wave PAW DFT in VASP 6.6.1, at 0 K with no vibrations. rev-vdW-DF2 relaxed the structures, and r²SCAN+rVV10, optB88-vdW and BEEF-vdW are single points on those. The three vdW-DFs use VASP's recommended PAW datasets at 500 eV, and r²SCAN+rVV10 harder ones at 600 eV. The single points have real-space projectors, a dipole correction and on a metal a finer mesh of k-points than the relaxations. Smearing is Gaussian, of 0.15 eV on a metal and otherwise 0.03, and energies are extrapolated to none. At each density, rigid molecules with extended chains were packed from random starts, the learned potential PET-MAD-S with D3 relaxed and varied the best of those, and DFT relaxed the lowest few. The free molecule is the lowest of up to four conformers, with its chain extended. A second search on the potential began from the lowest arrangements of the heads and their protons that it had found with ethyl tails. The face is a ferromagnet, with collinear spins.", "known_errors": "This kind of calculation missed our marks against measured monolayers, each of which was compared at its measured density, or else at the one with the lowest energy per molecule. For 33 layers the change of work function was off by 0.5 to 0.6 eV (69 to 87%, by the functional), mostly too negative, which is about as poor as guessing one value. Only 8 of those were measured from a clean face, and there rev-vdW-DF2 was off by 0.4 eV (56%). The tilts of 22 were off by 23° (109%), mostly too large. The thicknesses of 13 were off by 18%, and the densities of 18 by 19%, both mostly too small. The energies are unchecked. A second, harder search of 55 random layers found a packing over 0.1 eV lower for 3 of them, by up to 0.3 eV (16%). It moved their changes of work function, which depend strongly on the packing, by about 0.14 eV (12%) on average, and by up to 1.6 eV. Finer k-points moved 16 layers' energies by at most 0.02 eV (0.3% on average). The layer is a perfect crystal with at most three molecules in its cell, on a flat face. So small a cell can space the heads unevenly, which overstates a layer's crowding. A real layer has disordered chains, domains and pinholes, and may rebuild the face, as thiolates do on Cu, Ag and Au by binding adatoms. The search started from the stated form of the head, with acidic protons free to move, so another form may be lower. No barrier to forming the layer, or to its falling apart, was calculated. The energies leave out the entropy that a gas loses on binding, and any solvent, so they don't by themselves say which density forms. ", "face": {"name": "bare Ni(111)", "made": "The slab was cut from the bulk crystal, with 4 atomic layers. The lowest 2 are held at the bulk's places. It keeps the lattice constants of r²SCAN+rVV10, and was relaxed again in each layer's own cell."}, "molecule": {"formula": "C₁₈H₃₉O₃P", "smiles": "OP(=O)(O)CCCCCCCCCCCCCCCCCC", "R": "octadecyl"}, "equation": "R–PO(OH)₂ → RPO₃H* + ½ H₂", "notation": "* marks what is on the face, and a negative energy is downhill from the clean face and the gas. A tilt is from the face's normal, and the thickness runs from the clean face's highest atom to each molecule's highest, both other than H, and is averaged over the cell's molecules. The change of work function is that of the vacuum level over the face, against that under the slab. The change of moment is the whole cell's spin less the clean slab's, and is uncertain by about 0.2 μB, a third of a thiolate's.", "layers": [{"molecules_per_nm²": 4.81, "area_per_molecule_Å²": 20.8, "molecules_in_the_cell": 1, "k_points": "8×10, and 6×7 in r²SCAN+rVV10", "energy_of_the_equation_per_molecule_eV": {"rev-vdW-DF2": -2.85, "r²SCAN+rVV10": -3.26, "optB88-vdW": -3.61, "BEEF-vdW": -2.08}, "energy_per_area_in_rev-vdW-DF2_eV_per_nm²": -13.7, "change_of_work_function_eV": {"rev-vdW-DF2": -1.39, "r²SCAN+rVV10": -1.29, "optB88-vdW": -1.35, "BEEF-vdW": -1.2}, "change_of_moment_per_molecule_μB": {"rev-vdW-DF2": 0.2, "r²SCAN+rVV10": 0.0, "optB88-vdW": 0.2, "BEEF-vdW": 0.2}, "work_function_of_the_clean_slab_eV": {"rev-vdW-DF2": 5.37, "r²SCAN+rVV10": 5.01, "optB88-vdW": 5.39, "BEEF-vdW": 5.27}, "tilt_of_each_tail_degrees": [31], "thickness_Å": 22.8, "gauche_bonds_within_the_cell's_tails": 0, "each_molecule's_bonds_to_the_face_Å": ["O–Ni 1.95, O–Ni 1.98"], "packings_relaxed_with_the_potential": 239, "DFT's_other_packings_above_it_eV_per_molecule": [0.07, 0.1]}, {"molecules_per_nm²": 3.85, "area_per_molecule_Å²": 26.0, "molecules_in_the_cell": 1, "k_points": "7×10, and 5×8 in r²SCAN+rVV10", "energy_of_the_equation_per_molecule_eV": {"rev-vdW-DF2": -2.81, "r²SCAN+rVV10": -3.24, "optB88-vdW": -3.57, "BEEF-vdW": -2.07}, "energy_per_area_in_rev-vdW-DF2_eV_per_nm²": -10.8, "change_of_work_function_eV": {"rev-vdW-DF2": -1.16, "r²SCAN+rVV10": -1.07, "optB88-vdW": -1.09, "BEEF-vdW": -0.98}, "change_of_moment_per_molecule_μB": {"rev-vdW-DF2": 0.2, "r²SCAN+rVV10": 0.2, "optB88-vdW": 0.1, "BEEF-vdW": 0.2}, "work_function_of_the_clean_slab_eV": {"rev-vdW-DF2": 5.39, "r²SCAN+rVV10": 5.01, "optB88-vdW": 5.39, "BEEF-vdW": 5.28}, "tilt_of_each_tail_degrees": [47], "thickness_Å": 18.6, "gauche_bonds_within_the_cell's_tails": 0, "each_molecule's_bonds_to_the_face_Å": ["O–Ni 1.96, O–Ni 1.97"], "packings_relaxed_with_the_potential": 240, "DFT's_other_packings_above_it_eV_per_molecule": [0.06, 0.07]}, {"molecules_per_nm²": 3.21, "area_per_molecule_Å²": 31.2, "molecules_in_the_cell": 1, "k_points": "6×10, and 4×7 in r²SCAN+rVV10", "energy_of_the_equation_per_molecule_eV": {"rev-vdW-DF2": -2.9, "r²SCAN+rVV10": -3.32, "optB88-vdW": -3.65, "BEEF-vdW": -2.12}, "energy_per_area_in_rev-vdW-DF2_eV_per_nm²": -9.3, "change_of_work_function_eV": {"rev-vdW-DF2": -0.96, "r²SCAN+rVV10": -0.9, "optB88-vdW": -0.93, "BEEF-vdW": -0.81}, "change_of_moment_per_molecule_μB": {"rev-vdW-DF2": 0.3, "r²SCAN+rVV10": 0.1, "optB88-vdW": 0.3, "BEEF-vdW": 0.3}, "work_function_of_the_clean_slab_eV": {"rev-vdW-DF2": 5.39, "r²SCAN+rVV10": 5.01, "optB88-vdW": 5.39, "BEEF-vdW": 5.26}, "tilt_of_each_tail_degrees": [56], "thickness_Å": 15.7, "gauche_bonds_within_the_cell's_tails": 0, "each_molecule's_bonds_to_the_face_Å": ["O–Ni 1.95, O–Ni 1.97"], "packings_relaxed_with_the_potential": 239, "DFT's_other_packings_above_it_eV_per_molecule": [0.09, 0.09]}], "between_the_densities": {"molecules_per_nm²_with_the_lowest_energy_per_molecule": {"rev-vdW-DF2": 3.21, "r²SCAN+rVV10": 3.21, "optB88-vdW": 3.21, "BEEF-vdW": 3.21}, "one_density_is_within_0.05_eV_of_the_lowest_in_every_method": true, "energy_of_each_added_molecule_eV": {"from 3.21 to 3.85 per nm²": {"rev-vdW-DF2": -2.4, "r²SCAN+rVV10": -2.8, "optB88-vdW": -3.2, "BEEF-vdW": -1.8}, "from 3.85 to 4.81 per nm²": {"rev-vdW-DF2": -3.0, "r²SCAN+rVV10": -3.3, "optB88-vdW": -3.8, "BEEF-vdW": -2.1}}, "note": "An added molecule's energy is a small difference between two layers, which magnifies their errors several times."}, "structure_of_one_layer": {"molecules_per_nm²": 4.81, "cell_Å": [[-4.901, 0.0, 0.0], [0.0, -4.244, 0.0], [0.0, 0.0, 54.0]], "atoms_Å": ["Ni -2.45 -2.83 1.00 held", "Ni -1.23 -3.54 3.00 held", "Ni -4.91 -0.01 5.01", "Ni -3.67 -0.71 6.96", "Ni 0.00 -2.83 1.00 held", "Ni -3.68 -3.54 3.00 held", "Ni -2.44 0.00 5.03", "Ni -1.20 -0.72 7.11", "Ni -1.23 -0.71 1.00 held", "Ni 0.00 -1.41 3.00 held", "Ni -3.68 -2.13 5.00", "Ni -2.48 -2.83 7.08", "Ni -3.68 -0.71 1.00 held", "Ni -2.45 -1.41 3.00 held", "Ni -1.25 -2.12 5.04", "Ni -4.90 -2.83 6.95", "O -2.86 -3.06 8.98", "P -1.80 -3.75 9.86", "O -0.75 -2.72 10.42", "O -1.03 -4.85 9.08", "C -2.60 -4.45 11.32", "C -1.61 -4.68 12.47", "C -2.23 -5.34 13.71", "C -1.15 -5.66 14.74", "C -1.63 -6.29 16.04", "C -0.46 -6.63 16.95", "C -0.83 -7.26 18.29", "C 0.41 -7.60 19.12", "C 0.11 -8.22 20.49", "C 1.39 -8.56 21.26", "C 1.14 -9.17 22.64", "C 2.42 -9.51 23.38", "C 2.19 -10.12 24.76", "C 3.48 -10.45 25.51", "C 3.23 -11.05 26.89", "C 4.51 -11.38 27.66", "C 4.25 -11.97 29.05", "C 5.52 -12.31 29.81", "H -0.73 -6.10 9.86", "H -3.40 -3.74 11.60", "H -3.09 -5.38 11.00", "H -0.78 -5.32 12.13", "H -1.16 -3.71 12.76", "H -3.00 -4.67 14.15", "H -2.76 -6.26 13.42", "H -0.41 -6.33 14.26", "H -0.60 -4.73 14.97", "H -2.33 -5.60 16.56", "H -2.21 -7.21 15.82", "H 0.23 -7.32 16.41", "H 0.13 -5.71 17.14", "H -1.43 -8.18 18.12", "H -1.48 -6.57 18.86", "H 1.01 -6.68 19.27", "H 1.05 -8.29 18.54", "H -0.49 -9.14 20.35", "H -0.51 -7.53 21.08", "H 2.01 -9.25 20.66", "H 1.99 -7.64 21.38", "H 0.52 -8.48 23.24", "H 0.53 -10.09 22.52", "H 3.03 -8.59 23.49", "H 3.03 -10.20 22.77", "H 1.58 -11.04 24.66", "H 1.58 -9.42 25.37", "H 4.09 -11.15 24.91", "H 4.09 -9.53 25.61", "H 2.62 -10.35 27.49", "H 2.62 -11.97 26.79", "H 5.13 -10.47 27.75", "H 5.12 -12.10 27.07", "H 3.65 -11.25 29.63", "H 3.62 -12.87 28.94", "H 6.14 -13.03 29.25", "H 6.14 -11.41 29.98", "H 5.30 -12.75 30.79"]}, "run_times": ["rev-vdW-DF2 relaxation of a molecule in VASP, with the learned potential PET-MAD-S choosing the steps, 3 runs (61 atoms): 573 to 789 s each on 32 vCPUs (AMD EPYC).", "single points of a molecule in VASP, in rev-vdW-DF2, optB88-vdW, BEEF-vdW (61 atoms): 480 s on 32 vCPUs (AMD EPYC).", "single points of a molecule in VASP, in r²SCAN+rVV10 (61 atoms): 666 s on 32 vCPUs (Intel Xeon).", "rev-vdW-DF2 relaxation of a molecule in VASP, with the learned potential PET-MAD-S choosing the steps (2 atoms): 160 s on 8 vCPUs (AMD EPYC).", "single points of a molecule in VASP, in rev-vdW-DF2, optB88-vdW, BEEF-vdW (2 atoms): 206 s on 8 vCPUs (AMD EPYC).", "single points of a molecule in VASP, in r²SCAN+rVV10 (2 atoms): 183 s on 8 vCPUs (AMD EPYC).", "search over packings with the learned potential PET-MAD-S and D3, 18 runs (28 to 84 atoms): 119 to 1,012 s each on 16 vCPUs (AMD EPYC, Intel Xeon).", "rev-vdW-DF2 relaxation in VASP, with the learned potential PET-MAD-S choosing the steps, 9 runs (76 to 84 atoms): 8,755 to 22,874 s each on 32 vCPUs (AMD EPYC).", "rev-vdW-DF2 relaxation in VASP, with the learned potential PET-MAD-S choosing the steps, 8 runs (16 to 24 atoms): 1,329 to 4,098 s each on 16 vCPUs (AMD EPYC, Intel Xeon).", "single points in VASP, in rev-vdW-DF2, optB88-vdW, BEEF-vdW, with spin, 10 runs (16 to 84 atoms): 3,360 to 11,310 s each on 32 vCPUs (AMD EPYC, Intel Xeon).", "single points in VASP, in r²SCAN+rVV10, with spin, 6 runs (16 to 84 atoms): 3,941 to 15,868 s each on 32 vCPUs (AMD EPYC, Intel Xeon)."]}